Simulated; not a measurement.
{"material": "P4/mmm TiAl(101) on Fd-3m La₂Hf₂O₇(110)", "family": "metals on semiconductors and insulators", "design": {"substrate": "La2Hf2O7", "film": "TiAl", "fit": 1}, "method": "One abrupt interface between two stoichiometric slabs in vacuum, at 0 K, with the film strained to the substrate. Indices are on the axes of each space group's standard setting. Each crystal was relaxed beforehand in r²SCAN+rVV10 in VASP. The learned potential PET-MAD ranked its faces and endings, and with D3 chose the arrangement, and but for magnetic metals and some other magnets set the film's thinning and inner displacements and each slab's far face, which DFT holds as they are. r²SCAN+rVV10 in our DFT code (PAW, 480 eV, dipole correction) relaxed up to 6 Å on each side of the interface, and the same atoms of each slab alone, for up to three pairs of endings. The values are those of the pair with the highest work of separation less the cost of its two cuts, which is the potential's less what the bare slabs gain in DFT. Band edges are those of the unstrained bulk crystals in HSE06, plus any spin–orbit shift from r²SCAN in VASP, lined up by the atoms' potentials in each slab's middle, and followed to the interface along any field there.", "check_against_measurements": {"summary": "The barriers were compared with published measurements on 249 pairs, whatever face was measured and with a pair's two barriers related by its measured gap, and were 0.45 eV off for electrons and 0.53 for holes (root mean square), with the largest misses on wide gaps. Their differences between two substrates under one metal beat predicting none, though for electrons only narrowly without the gaps of over 5 eV, but those between two metals on one substrate didn't: they were 0.44 eV off against 0.38, though 70% of those measured at 0.2 eV or more had the right sign. The works were compared with those of 62 pairs, mostly from liquid drops on ceramics or glass and then raised by 28% (the median by which the solid metals' calculated surface energies exceed their liquids' measured surface tensions), and were 0.76 J/m² too high on average, most of all on nitrides, SiC and diamond, and their differences were worse than predicting none (1.04 against 0.54 J/m²). The dipole is unchecked. Where two metals' barriers were calculated to differ by 0.65 eV or more, the measured difference was typically a third of that, so a ranking of metals is the calculation's, and may not hold in real contacts. The 25 electron barriers that were calculated at 0.6 eV or less, with 1.5 eV or more for holes, were 0.5 eV too low on average. About a fifth of the library was added after this comparison: most of its magnets, ordered alloys and semimetals, every crystal of over 24 atoms, and those with Pr, Nd or a noble gas. Eleven electron barriers with those metals, seven of them Cr's, were then 0.77 eV off, or 0.43 without Cr on BN, which was 2.2 eV too low. Three more were stopped unfinished.", "properties": {"electron barrier": {"bar": "missed, with an error in a change of substrate of 0.63 eV, against a bar of 0.40 and 1.31 for predicting no change", "least_change_taken_as_resolved": "0.65 eV"}, "hole barrier": {"bar": "missed, with an error in a change of substrate of 0.80 eV, against a bar of 0.40 and 1.71 for predicting no change", "least_change_taken_as_resolved": "0.8 eV"}}, "failed": {"a barrier's change between two metals on one substrate": "an error of 0.44 eV, against a bar of 0.40 and 0.38 for predicting no change", "work of separation": "an error in a change of 1.04 J/m², against a bar of 0.45 and 0.54 for predicting no change"}}, "known_limit": "Against measurements of liquid metals on crystals with a gap, this method's works of separation did worse than predicting no change. They are those of ideal, clean faces, and can be many times the measured ones, above all on diamond, SiC and nitrides. Our DFT code often warns that a k-mesh, which is shifted off Γ, lacks the crystal's symmetry. For 107 bulk crystals with that warning, the HSE06 gaps were within 0.1 eV of VASP's. Its effect on the slabs is untested.", "warnings": ["Nothing tests how far the two crystals would react in time, or whether this interface could be grown. Other faces, endings or oxygen contents can give very different values."], "caution": "Some of these results are doubtful; see the notes after them.", "substrate": {"formula": "La2Hf2O7", "space_group": "Fd-3m", "lattice_lengths_A": [10.736, 10.736, 10.736], "face": "(110)", "cells_in_the_ending": 1, "outer_planes_before_relaxing": "O₂, LaHf at 0.3 Å, O₂ at 0.7 Å, La₂Hf₂O₆ at 2.2 Å (the cut goes through a plane of O₄, and leaves it partly filled, with O₂)", "on_the_relaxed_bare_face": "each element's outermost atom lies at a depth of 0.0 Å for O, 0.2 Å for La and 0.3 Å for Hf", "hse06_gap_eV": 5.9, "r2scan_rvv10_gap_without_spin_orbit_coupling_eV": 4.76, "spin_orbit_coupling_included": true, "bare_ionisation_energy_eV": 6.67, "bare_electron_affinity_eV": 0.76}, "film": {"formula": "TiAl", "space_group": "P4/mmm", "lattice_lengths_A": [2.806, 2.806, 4.061], "face": "(101)", "cells_in_the_ending": 1, "outer_planes_before_relaxing": "TiAl, TiAl at 2.3 Å", "on_the_relaxed_bare_face": "each element's outermost atom lies at a depth of 0.0 Å for Al and 0.2 Å for Ti", "note": "The lattice lengths are the unstrained crystal's, and the bare levels the strained film's.", "bare_work_function_eV": 4.37}, "fit": "12 cells of TiAl(101) on 2 of La₂Hf₂O₇(110), with [010] along [001], in 163.0 Å² and 340 atoms; the film is strained by +2.5% and −4.3% in the plane and +0.8% along its normal", "values": {"electron_barrier_eV": 1.9, "hole_barrier_eV": 4.0, "work_of_separation_J_per_m2": 1.03, "shortest_distance_across_A": 1.89, "interface_dipole_eV": 1.71}, "standard_errors": {}, "definitions": {"electron_barrier_eV": "The substrate's conduction edge less the Fermi level.", "hole_barrier_eV": "The Fermi level less the substrate's valence edge.", "work_of_separation_J_per_m2": "The energy to part the interface into two relaxed slabs, with the film still strained.", "shortest_distance_across_A": "The shortest distance between an atom of the substrate and one of the film.", "interface_dipole_eV": "How far joining raises the film's levels against the substrate's, from where a common vacuum level puts them."}, "search": ["the learned potential PET-MAD, with D3's dispersion, relaxed 32 placings, and has a work of separation of 0.95 J/m² for this one", "La₂Hf₂O₇ ends, before relaxing and in one cell of its face, in O₂, LaHf at 0.3 Å, O₂ at 0.7 Å, La₂Hf₂O₆ at 2.2 Å (the cut goes through a plane of O₄, and leaves it partly filled, with O₂)", "TiAl ends, before relaxing and in one cell of its face, in TiAl, TiAl at 2.3 Å", "TiAl's (101) is (111) on the fcc-like axes that are often used for it"], "other_endings": [], "bonding": "shortest distance across 1.89 Å (Al–O, the film's atom first); contacts within 1.17 times their covalent radii and 0.7 Å of both atoms' shortest: Al–O 1.2 per nm² at 1.89–1.94 Å, Ti–O 4.9 per nm² at 1.98–2.16 Å, Al–La 2.5 per nm² at 2.88–3.56 Å, Al–Hf 1.2 per nm² at 3.05–3.12 Å, Ti–La 0.6 per nm² at 3.46 Å", "structure": {"cell_A": [[0.0, 10.736, 0.0], [-15.183, 0.0, 0.0], [0.0, 0.0, 44.8]], "symbols": "O O La Hf O O La La Hf Hf O O O O O O O O O O La La Hf Hf O O O O La La Hf Hf O O O O O O O O O O La La Hf Hf O O O O La La Hf Hf O O O O O O O O O O La La Hf Hf O O O O La La Hf Hf O O O O O O O O O O La La Hf Hf O O O O La La Hf Hf O O O O O O O O La Hf O O O O La Hf O O La La Hf Hf O O O O O O O O O O La La Hf Hf O O O O La La Hf Hf O O O O O O O O O O La La Hf Hf O O O O La La Hf Hf O O O O O O O O O O La La Hf Hf O O O O La La Hf Hf O O O O O O O O O O La La Hf Hf O O O O La La Hf Hf O O O O O O O O La Hf O O Ti Al Ti Al Ti Al Ti Al Ti Al Ti Al Ti Al Ti Al Ti Al Ti Al Ti Al Ti Al Ti Al Ti Al Ti Al Ti Al Ti Al Ti Al Ti Al Ti Al Ti Al Ti Al Ti Al Ti Al Ti Al Ti Al Ti Al Ti Al Ti Al Ti Al Ti Al Ti Al Ti Al Ti Al Ti Al Ti Al Ti Al Ti Al Ti Al Ti Al Ti Al Ti Al Ti Al Ti Al Ti Al Ti Al Ti Al Ti Al Ti Al Ti Al Ti Al Ti Al Ti Al Ti Al Ti Al Ti Al Ti Al Ti Al Ti Al Ti Al", "substrate_atoms": 220, "positions_from_the_learned_potential_A": [[-1.69, 8.11, 7.02], [-5.9, 8.11, 7.01], [-3.8, 9.57, 7.22], [-0.0, 9.23, 7.36], [-6.12, 0.01, 7.57], [-1.47, 0.01, 7.57], [-5.67, 6.7, 8.98], [-1.92, 6.7, 8.98], [-5.79, 1.2, 9.17], [-1.8, 1.2, 9.17], [-3.8, 8.3, 9.04], [-15.18, 5.51, 9.12], [-15.18, 2.12, 9.1], [-3.8, 0.72, 8.85], [-15.18, 8.55, 9.17], [-3.8, 5.18, 9.09], [-6.01, 10.7, 10.67], [-5.34, 2.7, 10.54], [-2.26, 2.7, 10.54], [-1.58, 10.7, 10.68], [-0.0, 4.04, 10.84], [-3.8, 9.26, 11.08], [-7.59, 9.32, 11.07], [-3.8, 4.1, 10.86], [-1.58, 8.07, 11.35], [-2.24, 5.36, 11.36], [-5.36, 5.36, 11.36], [-6.01, 8.07, 11.35], [-1.9, 1.34, 12.88], [-5.69, 1.34, 12.88], [-1.9, 6.71, 12.88], [-5.69, 6.71, 12.88], [-0.0, 2.68, 12.88], [-3.8, 10.74, 12.88], [-3.8, 7.57, 12.88], [-7.59, 5.85, 12.88], [-3.8, 3.16, 12.88], [-7.59, 10.26, 12.88], [-2.24, 5.37, 14.44], [-1.56, 8.05, 14.44], [-6.03, 8.05, 14.44], [-5.35, 5.37, 14.44], [-3.8, 9.39, 14.78], [-7.59, 4.03, 14.78], [-3.8, 4.03, 14.78], [-7.59, 9.39, 14.78], [-5.35, 2.68, 15.12], [-6.03, 10.74, 15.12], [-1.56, 10.74, 15.12], [-2.24, 2.68, 15.12], [-5.69, 6.71, 16.68], [-1.9, 6.71, 16.68], [-5.69, 1.34, 16.68], [-1.9, 1.34, 16.68], [-3.8, 8.05, 16.68], [-7.59, 5.37, 16.68], [-7.59, 2.2, 16.68], [-3.8, 0.48, 16.68], [-7.59, 8.53, 16.68], [-3.8, 4.89, 16.68], [-6.03, 0.0, 18.24], [-5.35, 2.68, 18.24], [-2.24, 2.68, 18.24], [-1.56, 0.0, 18.24], [-7.59, 4.03, 18.58], [-3.8, 9.39, 18.58], [-7.59, 9.39, 18.58], [-3.8, 4.03, 18.58], [-1.56, 8.05, 18.92], [-2.24, 5.37, 18.92], [-5.35, 5.37, 18.92], [-6.03, 8.05, 18.92], [-1.93, 1.39, 20.4], [-5.67, 1.38, 20.42], [-1.88, 6.68, 20.46], [-5.7, 6.68, 20.45], [-7.56, 2.7, 20.5], [-3.79, 10.71, 20.54], [-3.78, 7.54, 20.47], [-7.59, 5.84, 20.47], [-3.8, 3.18, 20.52], [-7.56, 10.29, 20.5], [-2.23, 5.37, 22.02], [-1.58, 8.05, 22.05], [-6.04, 8.19, 21.8], [-5.35, 5.4, 22.04], [-3.87, 9.14, 22.28], [-7.57, 4.11, 22.45], [-3.81, 4.14, 22.48], [-7.59, 9.34, 22.33], [-5.36, 2.76, 22.83], [-6.01, 10.73, 22.84], [-1.56, 10.65, 22.99], [-2.22, 2.73, 22.77], [-5.62, 6.45, 24.78], [-1.93, 6.66, 24.41], [-5.81, 1.36, 24.21], [-1.82, 1.41, 24.2], [-3.91, 8.12, 24.39], [-7.56, 5.47, 24.25], [-7.63, 2.2, 24.27], [-3.81, 1.02, 24.62], [-7.25, 8.47, 24.23], [-3.75, 5.07, 24.3], [-6.2, 0.21, 25.99], [-1.47, 0.35, 26.04], [-3.72, 9.8, 25.99], [-7.68, 9.3, 25.97], [-1.72, 8.28, 26.63], [-6.53, 7.76, 26.93], [-9.28, 8.11, 7.02], [-13.5, 8.11, 7.01], [-11.39, 9.57, 7.22], [-7.59, 9.23, 7.36], [-13.71, 0.01, 7.57], [-9.07, 0.01, 7.57], [-13.26, 6.7, 8.98], [-9.52, 6.7, 8.98], [-13.38, 1.2, 9.17], [-9.4, 1.2, 9.17], [-11.39, 8.3, 9.04], [-7.59, 5.51, 9.12], [-7.59, 2.12, 9.1], [-11.39, 0.72, 8.85], [-7.59, 8.55, 9.17], [-11.39, 5.18, 9.09], [-13.6, 10.7, 10.67], [-12.93, 2.7, 10.54], [-9.85, 2.7, 10.54], [-9.17, 10.7, 10.68], [-7.59, 4.04, 10.84], [-11.39, 9.26, 11.08], [-0.0, 9.32, 11.07], [-11.39, 4.1, 10.86], [-9.17, 8.07, 11.35], [-9.83, 5.36, 11.36], [-12.95, 5.36, 11.36], [-13.6, 8.07, 11.35], [-9.49, 1.34, 12.88], [-13.29, 1.34, 12.88], [-9.49, 6.71, 12.88], [-13.29, 6.71, 12.88], [-7.59, 2.68, 12.88], [-11.39, 10.74, 12.88], [-11.39, 7.57, 12.88], [0.0, 5.85, 12.88], [-11.39, 3.16, 12.88], [0.0, 10.26, 12.88], [-9.83, 5.37, 14.44], [-9.15, 8.05, 14.44], [-13.63, 8.05, 14.44], [-12.95, 5.37, 14.44], [-11.39, 9.39, 14.78], [0.0, 4.03, 14.78], [-11.39, 4.03, 14.78], [0.0, 9.39, 14.78], [-12.95, 2.68, 15.12], [-13.63, 10.74, 15.12], [-9.15, 10.74, 15.12], [-9.83, 2.68, 15.12], [-13.29, 6.71, 16.68], [-9.49, 6.71, 16.68], [-13.29, 1.34, 16.68], [-9.49, 1.34, 16.68], [-11.39, 8.05, 16.68], [0.0, 5.37, 16.68], [0.0, 2.2, 16.68], [-11.39, 0.48, 16.68], [0.0, 8.53, 16.68], [-11.39, 4.89, 16.68], [-13.63, 0.0, 18.24], [-12.95, 2.68, 18.24], [-9.83, 2.68, 18.24], [-9.15, 0.0, 18.24], [0.0, 4.03, 18.58], [-11.39, 9.39, 18.58], [0.0, 9.39, 18.58], [-11.39, 4.03, 18.58], [-9.15, 8.05, 18.92], [-9.83, 5.37, 18.92], [-12.95, 5.37, 18.92], [-13.63, 8.05, 18.92], [-9.49, 1.39, 20.4], [-13.26, 1.4, 20.42], [-9.47, 6.68, 20.46], [-13.3, 6.68, 20.44], [-0.02, 2.68, 20.49], [-11.39, 0.01, 20.46], [-11.39, 7.56, 20.48], [-15.18, 5.85, 20.46], [-11.41, 3.19, 20.49], [-0.08, 10.21, 20.54], [-9.84, 5.38, 22.01], [-9.13, 8.04, 22.06], [-13.64, 8.02, 22.05], [-12.96, 5.38, 22.04], [-11.37, 9.21, 22.22], [-0.01, 4.06, 22.46], [-11.39, 4.08, 22.45], [-0.0, 9.31, 22.37], [-12.96, 2.7, 22.71], [-13.54, 10.71, 22.64], [-9.25, 0.01, 22.59], [-9.8, 2.75, 22.66], [-13.24, 6.59, 24.25], [-9.55, 6.56, 24.38], [-13.34, 1.26, 24.1], [-9.43, 1.32, 24.04], [-11.42, 8.14, 24.25], [-0.02, 5.49, 24.19], [-15.14, 2.17, 24.3], [-11.37, 1.11, 24.6], [-0.02, 8.44, 24.34], [-11.41, 5.08, 24.25], [-13.58, 10.46, 25.47], [-9.11, 10.55, 25.37], [-11.25, 9.71, 25.97], [-0.11, 9.57, 26.01], [-9.25, 8.0, 26.34], [-12.27, 7.74, 27.33], [-7.69, 3.61, 37.67], [-10.2, 4.95, 37.79], [-11.14, 3.61, 35.37], [-8.61, 4.95, 35.4], [-9.54, 3.61, 33.07], [-7.01, 4.95, 33.07], [-7.94, 3.64, 30.74], [-10.5, 4.95, 30.72], [-11.48, 3.58, 28.42], [-8.95, 4.97, 28.32], [-2.63, 3.61, 37.67], [-5.13, 4.95, 37.79], [-6.08, 3.61, 35.37], [-3.55, 4.95, 35.4], [-4.48, 3.61, 33.07], [-1.95, 4.95, 33.07], [-2.93, 3.61, 30.72], [-5.44, 4.95, 30.69], [-6.41, 3.59, 28.4], [-3.88, 4.99, 28.21], [-12.75, 3.61, 37.67], [-0.07, 4.95, 37.79], [-1.02, 3.61, 35.37], [-13.67, 4.95, 35.4], [-14.61, 3.61, 33.07], [-12.08, 4.95, 33.07], [-13.03, 3.61, 30.75], [-0.38, 4.94, 30.71], [-1.37, 3.62, 28.41], [-14.05, 4.95, 28.35], [-7.69, 6.29, 37.67], [-10.2, 7.63, 37.79], [-11.14, 6.3, 35.37], [-8.61, 7.64, 35.4], [-9.54, 6.3, 33.07], [-7.01, 7.64, 33.07], [-7.98, 6.3, 30.69], [-10.53, 7.61, 30.79], [-11.52, 6.28, 28.45], [-9.08, 7.68, 28.21], [-2.63, 6.29, 37.67], [-5.13, 7.63, 37.79], [-6.08, 6.3, 35.37], [-3.55, 7.64, 35.4], [-4.48, 6.3, 33.07], [-1.95, 7.64, 33.07], [-2.89, 6.26, 30.76], [-5.47, 7.62, 30.81], [-6.35, 6.36, 28.38], [-3.89, 7.64, 28.65], [-12.75, 6.29, 37.67], [-0.07, 7.63, 37.79], [-1.02, 6.3, 35.37], [-13.67, 7.64, 35.4], [-14.61, 6.3, 33.07], [-12.08, 7.64, 33.07], [-13.04, 6.29, 30.74], [-0.39, 7.62, 30.76], [-1.34, 6.31, 28.4], [-13.95, 7.68, 28.36], [-7.69, 8.98, 37.67], [-10.2, 10.32, 37.79], [-11.14, 8.98, 35.37], [-8.61, 10.32, 35.4], [-9.54, 8.98, 33.07], [-7.01, 10.32, 33.07], [-8.04, 8.96, 30.79], [-10.5, 10.36, 30.86], [-11.55, 9.01, 28.8], [-8.98, 10.33, 28.56], [-2.63, 8.98, 37.67], [-5.13, 10.32, 37.79], [-6.08, 8.98, 35.37], [-3.55, 10.32, 35.4], [-4.48, 8.98, 33.07], [-1.95, 10.32, 33.07], [-2.93, 8.97, 30.87], [-5.49, 10.33, 30.84], [-6.38, 8.96, 28.63], [-3.93, 10.36, 28.8], [-12.75, 8.98, 37.67], [-0.07, 10.32, 37.79], [-1.02, 8.98, 35.37], [-13.67, 10.32, 35.4], [-14.61, 8.98, 33.07], [-12.08, 10.32, 33.07], [-13.1, 8.98, 30.83], [-0.41, 10.34, 30.75], [-1.37, 8.93, 28.54], [-14.03, 10.36, 28.56], [-7.69, 0.93, 37.67], [-10.2, 2.27, 37.79], [-11.14, 0.93, 35.37], [-8.61, 2.27, 35.4], [-9.54, 0.93, 33.07], [-7.01, 2.27, 33.07], [-7.94, 0.95, 30.72], [-10.47, 2.31, 30.78], [-11.49, 1.01, 28.65], [-8.93, 2.26, 28.34], [-2.63, 0.93, 37.67], [-5.13, 2.27, 37.79], [-6.08, 0.93, 35.37], [-3.55, 2.27, 35.4], [-4.48, 0.93, 33.07], [-1.95, 2.27, 33.07], [-2.85, 0.96, 30.81], [-5.42, 2.24, 30.64], [-6.4, 0.76, 27.92], [-3.89, 2.24, 28.27], [-12.75, 0.93, 37.67], [-0.07, 2.27, 37.79], [-1.02, 0.93, 35.37], [-13.67, 2.27, 35.4], [-14.61, 0.93, 33.07], [-12.08, 2.27, 33.07], [-13.01, 0.95, 30.82], [-0.37, 2.26, 30.67], [-1.43, 0.85, 28.15], [-14.03, 2.26, 28.34]], "relaxed_positions_A": [[-1.69, 8.11, 7.02], [-5.9, 8.11, 7.01], [-3.8, 9.57, 7.22], [-0.0, 9.23, 7.36], [-6.12, 0.01, 7.57], [-1.47, 0.01, 7.57], [-5.67, 6.7, 8.98], [-1.92, 6.7, 8.98], [-5.79, 1.2, 9.17], [-1.8, 1.2, 9.17], [-3.8, 8.3, 9.04], [-15.18, 5.51, 9.12], [-15.18, 2.12, 9.1], [-3.8, 0.72, 8.85], [-15.18, 8.55, 9.17], [-3.8, 5.18, 9.09], [-6.01, 10.7, 10.67], [-5.34, 2.7, 10.54], [-2.26, 2.7, 10.54], [-1.58, 10.7, 10.68], [-0.0, 4.04, 10.84], [-3.8, 9.26, 11.08], [-7.59, 9.32, 11.07], [-3.8, 4.1, 10.86], [-1.58, 8.07, 11.35], [-2.24, 5.36, 11.36], [-5.36, 5.36, 11.36], [-6.01, 8.07, 11.35], [-1.9, 1.34, 12.88], [-5.69, 1.34, 12.88], [-1.9, 6.71, 12.88], [-5.69, 6.71, 12.88], [0.0, 2.68, 12.88], [-3.8, 10.74, 12.88], [-3.8, 7.57, 12.88], [-7.59, 5.85, 12.88], [-3.8, 3.16, 12.88], [-7.59, 10.26, 12.88], [-2.24, 5.37, 14.44], [-1.56, 8.05, 14.44], [-6.03, 8.05, 14.44], [-5.35, 5.37, 14.44], [-3.8, 9.39, 14.78], [-7.59, 4.03, 14.78], [-3.8, 4.03, 14.78], [-7.59, 9.39, 14.78], [-5.35, 2.68, 15.12], [-6.03, 10.74, 15.12], [-1.56, 10.74, 15.12], [-2.24, 2.68, 15.12], [-5.69, 6.71, 16.68], [-1.9, 6.71, 16.68], [-5.69, 1.34, 16.68], [-1.9, 1.34, 16.68], [-3.8, 8.05, 16.68], [-7.59, 5.37, 16.68], [-7.59, 2.2, 16.68], [-3.8, 0.48, 16.68], [-7.59, 8.53, 16.68], [-3.8, 4.89, 16.68], [-6.03, 0.0, 18.24], [-5.35, 2.68, 18.24], [-2.24, 2.68, 18.24], [-1.56, 0.0, 18.24], [-7.59, 4.03, 18.58], [-3.8, 9.39, 18.58], [-7.59, 9.39, 18.58], [-3.8, 4.03, 18.58], [-1.56, 8.05, 18.92], [-2.24, 5.37, 18.92], [-5.35, 5.37, 18.92], [-6.03, 8.05, 18.92], [-1.91, 1.39, 20.48], [-5.66, 1.39, 20.45], [-1.88, 6.69, 20.47], [-5.71, 6.68, 20.46], [-7.56, 2.69, 20.49], [-3.79, 10.7, 20.54], [-3.79, 7.52, 20.46], [-7.6, 5.84, 20.46], [-3.79, 3.2, 20.51], [-7.58, 10.3, 20.48], [-2.19, 5.42, 22.08], [-1.59, 8.14, 21.93], [-6.04, 8.2, 21.79], [-5.34, 5.41, 22.04], [-3.84, 9.12, 22.3], [-7.55, 4.1, 22.46], [-3.77, 4.17, 22.49], [-7.6, 9.35, 22.31], [-5.33, 2.76, 22.81], [-6.05, 10.75, 22.82], [-1.57, 10.75, 22.85], [-2.21, 2.77, 22.77], [-5.61, 6.43, 24.83], [-1.88, 6.55, 24.62], [-5.78, 1.37, 24.18], [-1.82, 1.42, 24.17], [-3.83, 8.08, 24.42], [-7.54, 5.49, 24.24], [-7.61, 2.22, 24.25], [-3.8, 0.87, 24.51], [-7.32, 8.48, 24.2], [-3.75, 5.05, 24.33], [-6.15, 0.24, 25.98], [-1.45, 0.32, 26.0], [-3.75, 9.77, 26.02], [-7.66, 9.36, 25.93], [-1.67, 8.21, 26.81], [-6.32, 8.02, 26.86], [-9.28, 8.11, 7.02], [-13.5, 8.11, 7.01], [-11.39, 9.57, 7.22], [-7.59, 9.23, 7.36], [-13.71, 0.01, 7.57], [-9.07, 0.01, 7.57], [-13.26, 6.7, 8.98], [-9.52, 6.7, 8.98], [-13.38, 1.2, 9.17], [-9.4, 1.2, 9.17], [-11.39, 8.3, 9.04], [-7.59, 5.51, 9.12], [-7.59, 2.12, 9.1], [-11.39, 0.72, 8.85], [-7.59, 8.55, 9.17], [-11.39, 5.18, 9.09], [-13.6, 10.7, 10.67], [-12.93, 2.7, 10.54], [-9.85, 2.7, 10.54], [-9.17, 10.7, 10.68], [-7.59, 4.04, 10.84], [-11.39, 9.26, 11.08], [-0.0, 9.32, 11.07], [-11.39, 4.1, 10.86], [-9.17, 8.07, 11.35], [-9.83, 5.36, 11.36], [-12.95, 5.36, 11.36], [-13.6, 8.07, 11.35], [-9.49, 1.34, 12.88], [-13.29, 1.34, 12.88], [-9.49, 6.71, 12.88], [-13.29, 6.71, 12.88], [-7.59, 2.68, 12.88], [-11.39, 10.74, 12.88], [-11.39, 7.57, 12.88], [0.0, 5.85, 12.88], [-11.39, 3.16, 12.88], [0.0, 10.26, 12.88], [-9.83, 5.37, 14.44], [-9.15, 8.05, 14.44], [-13.63, 8.05, 14.44], [-12.95, 5.37, 14.44], [-11.39, 9.39, 14.78], [0.0, 4.03, 14.78], [-11.39, 4.03, 14.78], [0.0, 9.39, 14.78], [-12.95, 2.68, 15.12], [-13.63, 10.74, 15.12], [-9.15, 10.74, 15.12], [-9.83, 2.68, 15.12], [-13.29, 6.71, 16.68], [-9.49, 6.71, 16.68], [-13.29, 1.34, 16.68], [-9.49, 1.34, 16.68], [-11.39, 8.05, 16.68], [0.0, 5.37, 16.68], [0.0, 2.2, 16.68], [-11.39, 0.48, 16.68], [0.0, 8.53, 16.68], [-11.39, 4.89, 16.68], [-13.63, 0.0, 18.24], [-12.95, 2.68, 18.24], [-9.83, 2.68, 18.24], [-9.15, 0.0, 18.24], [0.0, 4.03, 18.58], [-11.39, 9.39, 18.58], [0.0, 9.39, 18.58], [-11.39, 4.03, 18.58], [-9.15, 8.05, 18.92], [-9.83, 5.37, 18.92], [-12.95, 5.37, 18.92], [-13.63, 8.05, 18.92], [-9.51, 1.38, 20.45], [-13.27, 1.39, 20.46], [-9.48, 6.68, 20.47], [-13.31, 6.68, 20.47], [-0.01, 2.72, 20.52], [-11.4, -0.03, 20.5], [-11.38, 7.55, 20.47], [-15.18, 5.83, 20.46], [-11.4, 3.18, 20.48], [-0.06, 10.28, 20.51], [-9.83, 5.39, 22.04], [-9.16, 8.04, 22.07], [-13.69, 8.12, 21.89], [-12.91, 5.35, 21.97], [-11.5, 9.13, 22.28], [0.08, 4.16, 22.49], [-11.39, 4.09, 22.45], [-0.03, 9.33, 22.36], [-12.96, 2.72, 22.72], [-13.57, 10.74, 22.66], [-9.23, 0.02, 22.63], [-9.77, 2.75, 22.62], [-13.07, 6.32, 25.07], [-9.5, 6.62, 24.32], [-13.36, 1.29, 24.13], [-9.42, 1.36, 24.05], [-11.52, 8.01, 24.33], [0.12, 5.54, 24.3], [-15.15, 2.2, 24.3], [-11.38, 1.12, 24.56], [-0.2, 8.5, 24.33], [-11.35, 4.99, 24.32], [-13.62, 10.45, 25.44], [-9.09, 10.63, 25.41], [-11.27, 9.77, 25.94], [-0.1, 9.5, 26.04], [-9.16, 8.04, 26.37], [-12.2, 7.88, 27.31], [-7.62, 3.86, 37.67], [-10.13, 5.2, 37.79], [-11.08, 3.86, 35.38], [-8.55, 5.21, 35.4], [-9.48, 3.87, 33.08], [-6.95, 5.21, 33.08], [-7.88, 3.87, 30.76], [-10.42, 5.19, 30.74], [-11.41, 3.87, 28.35], [-8.84, 5.18, 28.32], [-2.56, 3.86, 37.67], [-5.07, 5.2, 37.79], [-6.02, 3.86, 35.38], [-3.49, 5.21, 35.4], [-4.42, 3.87, 33.08], [-1.89, 5.21, 33.08], [-2.88, 3.86, 30.67], [-5.37, 5.2, 30.67], [-6.33, 3.84, 28.41], [-3.76, 5.27, 28.16], [-12.68, 3.86, 37.67], [-0.01, 5.2, 37.79], [-0.96, 3.86, 35.38], [-13.61, 5.21, 35.4], [-14.54, 3.87, 33.08], [-12.01, 5.21, 33.08], [-12.96, 3.87, 30.71], [-0.32, 5.21, 30.67], [-1.31, 3.87, 28.39], [-13.96, 5.19, 28.31], [-7.62, 6.55, 37.67], [-10.13, 7.89, 37.79], [-11.08, 6.55, 35.38], [-8.55, 7.89, 35.4], [-9.48, 6.55, 33.08], [-6.95, 7.89, 33.08], [-7.92, 6.55, 30.66], [-10.45, 7.85, 30.81], [-11.41, 6.5, 28.48], [-9.02, 7.89, 28.25], [-2.56, 6.55, 37.67], [-5.07, 7.89, 37.79], [-6.02, 6.55, 35.38], [-3.49, 7.89, 35.4], [-4.42, 6.55, 33.08], [-1.89, 7.89, 33.08], [-2.82, 6.52, 30.74], [-5.41, 7.88, 30.81], [-6.24, 6.64, 28.35], [-3.84, 7.92, 28.72], [-12.68, 6.55, 37.67], [-0.01, 7.89, 37.79], [-0.96, 6.55, 35.38], [-13.61, 7.89, 35.4], [-14.54, 6.55, 33.08], [-12.01, 7.89, 33.08], [-13.0, 6.54, 30.73], [-0.33, 7.88, 30.74], [-1.18, 6.72, 28.25], [-13.84, 7.94, 28.34], [-7.62, 9.23, 37.67], [-10.13, 10.57, 37.79], [-11.08, 9.23, 35.38], [-8.55, 10.58, 35.4], [-9.48, 9.23, 33.08], [-6.95, 10.58, 33.08], [-8.01, 9.22, 30.79], [-10.44, 10.61, 30.85], [-11.46, 9.23, 28.81], [-8.94, 10.57, 28.51], [-2.56, 9.23, 37.67], [-5.07, 10.57, 37.79], [-6.02, 9.23, 35.38], [-3.49, 10.58, 35.4], [-4.42, 9.23, 33.08], [-1.89, 10.58, 33.08], [-2.88, 9.24, 30.91], [-5.42, 10.58, 30.83], [-6.35, 9.23, 28.6], [-3.86, 10.62, 28.77], [-12.68, 9.23, 37.67], [-0.01, 10.57, 37.79], [-0.96, 9.23, 35.38], [-13.61, 10.58, 35.4], [-14.54, 9.23, 33.08], [-12.01, 10.58, 33.08], [-13.06, 9.24, 30.83], [-0.32, 10.62, 30.77], [-1.35, 9.31, 28.65], [-13.91, 10.62, 28.52], [-7.62, 1.18, 37.67], [-10.13, 2.52, 37.79], [-11.08, 1.18, 35.38], [-8.55, 2.52, 35.4], [-9.48, 1.18, 33.08], [-6.95, 2.52, 33.08], [-7.88, 1.19, 30.67], [-10.4, 2.55, 30.74], [-11.41, 1.23, 28.61], [-8.86, 2.51, 28.34], [-2.56, 1.18, 37.67], [-5.07, 2.52, 37.79], [-6.02, 1.18, 35.38], [-3.49, 2.52, 35.4], [-4.42, 1.18, 33.08], [-1.89, 2.52, 33.08], [-2.77, 1.22, 30.79], [-5.35, 2.48, 30.62], [-6.34, 0.97, 27.86], [-3.8, 2.51, 28.24], [-12.68, 1.18, 37.67], [-0.01, 2.52, 37.79], [-0.96, 1.18, 35.38], [-13.61, 2.52, 35.4], [-14.54, 1.18, 33.08], [-12.01, 2.52, 33.08], [-12.93, 1.2, 30.84], [-0.3, 2.53, 30.64], [-1.36, 1.04, 27.99], [-13.94, 2.51, 28.33]], "largest_force_eV_per_A": 0.092}, "notes_on_the_results": {"warnings": ["La₂Hf₂O₇'s bare levels, and so the dipole, are those of its partly filled plane, and may be far from a real surface's. So may the line-up, where the crystals hardly bond.", "The joined cell has rearranged, moving an atom of O in La₂Hf₂O₇ by 1.6 Å, and another search could end elsewhere.", "The crystals have begun to react or mix, and the values include that. These atoms have lost at least half of their shortest bonds to their own crystal, and are bonded to the other: 1 O of La₂Hf₂O₇ (from Hf to Al)."]}, "run_times": ["structure search with the learned potential PET-MAD and D3 (340 atoms): 627 s on 16 vCPUs (Intel Xeon).", "r²SCAN+rVV10 potentials and edges of a bulk crystal in our DFT code (22 atoms): 9 s on 16 vCPUs (AMD EPYC).", "HSE06 band edges of a bulk crystal in our DFT code (22 atoms): 20 s on 60 vCPUs (AMD EPYC).", "r²SCAN+rVV10 relaxation of a slab in our DFT code (340 atoms): 2,609 s on 60 vCPUs (Intel Xeon).", "r²SCAN+rVV10 single point of a slab in our DFT code (340 atoms): 826 s on 60 vCPUs (Intel Xeon).", "r²SCAN+rVV10 relaxation of a slab in our DFT code, 2 runs (120 to 220 atoms): 146 to 575 s each on 16 vCPUs (AMD EPYC).", "r²SCAN+rVV10 single point of a slab in our DFT code, 2 runs (120 to 220 atoms): 333 to 524 s each on 16 vCPUs (Intel Xeon).", "r²SCAN+rVV10 relaxation of a slab in our DFT code, with no result as it stopped with an error, 2 runs: 756 to 776 s each on 16 vCPUs (AMD EPYC, Intel Xeon)."]}